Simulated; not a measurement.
{"material": "I4₁22 CdAs₂(100) on P-6m2 InSe(0001)", "family": "junctions of semiconductors and insulators", "design": {"substrate": "InSe P-6m2", "film": "CdAs2", "fit": 1}, "method": "One abrupt interface between two stoichiometric slabs in vacuum, at 0 K, with the film strained to the substrate. Indices are on the axes of each space group's standard setting. Each crystal was relaxed beforehand in r²SCAN+rVV10 in VASP. The learned potential PET-MAD ranked its faces and endings, and with D3 chose the arrangement, and but for magnetic metals and some other magnets set the film's thinning and inner displacements and each slab's far face, which DFT holds as they are. r²SCAN+rVV10 in our DFT code (PAW, 480 eV, dipole correction) relaxed up to 6 Å on each side of the interface, and the same atoms of each slab alone, for up to three pairs of endings. The values are those of the pair with the highest work of separation less the cost of its two cuts, which is the potential's less what the bare slabs gain in DFT. Band edges are those of the unstrained bulk crystals in HSE06, plus any spin–orbit shift from r²SCAN in VASP, lined up by the atoms' potentials in each slab's middle, and followed to the interface along any field there.", "check_against_measurements": {"summary": "The valence offsets were compared with published measurements on 103 pairs, whatever face was measured, and the conduction offsets on 40, many of them derived from measured gaps. They were 0.91 and 0.93 eV off (root mean square). Half of the valence offsets were within 0.38 eV, but 19 missed by over 1 eV, and the worst by 3.9 eV. Sorted afterwards, those with a face that is said to be made neutral by a partly filled plane, or with a warning of a field, did no better than predicting no change, and those with a gap of over 6 eV were about 1.2 eV off. The work and the dipole are unchecked. About a fifth of the library was added after this comparison: most of its magnets, ordered alloys and semimetals, every crystal of over 24 atoms, and those with Pr, Nd or a noble gas.", "properties": {"valence offset": {"bar": "missed, with a mean error in a change of 0.92 eV, against a bar of 0.35 and 1.76 for predicting no change", "least_change_taken_as_resolved": "0.95 eV"}, "conduction offset": {"bar": "missed, with a mean error in a change of 0.70 eV, against a bar of 0.35 and 1.42 for predicting no change", "least_change_taken_as_resolved": "0.95 eV"}}}, "known_limit": "Our DFT code often warns that a k-mesh, which is shifted off Γ, lacks the crystal's symmetry. For 107 bulk crystals with that warning, the HSE06 gaps were within 0.1 eV of VASP's. Its effect on the slabs is untested.", "warnings": ["Nothing tests how far the two crystals would react in time, or whether this interface could be grown. Other faces, endings or oxygen contents can give very different values."], "caution": "Some of these results are doubtful; see the notes after them.", "substrate": {"formula": "InSe", "space_group": "P-6m2", "lattice_lengths_A": [4.026, 4.026, 16.891], "face": "(0001)", "cells_in_the_ending": 1, "outer_planes_before_relaxing": "Se, In at 1.3 Å", "on_the_relaxed_bare_face": "each element's outermost atom lies at a depth of 0.0 Å for Se and 1.3 Å for In", "hse06_gap_eV": 1.1, "r2scan_rvv10_gap_without_spin_orbit_coupling_eV": 0.79, "spin_orbit_coupling_included": true, "bare_ionisation_energy_eV": 5.66, "bare_electron_affinity_eV": 4.56}, "film": {"formula": "CdAs2", "space_group": "I4_122", "lattice_lengths_A": [7.997, 7.997, 4.701], "face": "(100)", "cells_in_the_ending": 1, "outer_planes_before_relaxing": "Cd, As at 0.5 Å, As₂ at 2.0 Å (the cut goes through a plane of Cd₂, and leaves it partly filled, with Cd)", "on_the_relaxed_bare_face": "each element's outermost atom lies at a depth of 0.0 Å for Cd and 0.4 Å for As", "note": "The lattice lengths are the unstrained crystal's, and the bare levels the strained film's.", "hse06_gap_eV": 0.91, "r2scan_rvv10_gap_without_spin_orbit_coupling_eV": 0.6, "spin_orbit_coupling_included": true, "bare_ionisation_energy_eV": 4.87, "bare_electron_affinity_eV": 3.96}, "fit": "3 cells of CdAs₂(100) on 8 of InSe(0001), with [010] along [11-20], in 112.3 Å² and 236 atoms; the film is strained by +0.7% and −1.1% in the plane and +0.1% along its normal", "values": {"valence_offset_eV": 1.14, "conduction_offset_eV": 0.95, "work_of_separation_J_per_m2": 0.25, "shortest_distance_across_A": 2.93, "interface_dipole_eV": 0.35, "alignment": "a broken gap (type III), with the lower conduction edge in InSe and the higher valence edge in CdAs₂"}, "standard_errors": {"valence_offset_eV": 0.2, "conduction_offset_eV": 0.2, "interface_dipole_eV": 0.2}, "definitions": {"valence_offset_eV": "The film's valence edge less the substrate's.", "conduction_offset_eV": "The film's conduction edge less the substrate's.", "work_of_separation_J_per_m2": "The energy to part the interface into two relaxed slabs, with the film still strained.", "shortest_distance_across_A": "The shortest distance between an atom of the substrate and one of the film.", "interface_dipole_eV": "How far joining raises the film's levels against the substrate's, from where a common vacuum level puts them.", "standard_errors": "Rough allowances for tied endings, a field in a slab, charge in r²SCAN's bands or a semimetal's gap on the k-mesh. They aren't statistical, and leave out the method's own error."}, "search": ["the learned potential PET-MAD, with D3's dispersion, relaxed 32 placings, and has a work of separation of 0.37 J/m² for this one", "InSe ends, before relaxing and in one cell of its face, in Se, In at 1.3 Å", "CdAs₂ ends, before relaxing and in one cell of its face, in Cd, As at 0.5 Å, As₂ at 2.0 Å (the cut goes through a plane of Cd₂, and leaves it partly filled, with Cd)", "CdAs₂ is chiral, and the search may have laid it in either hand"], "other_endings": [], "bonding": "shortest distance across 2.93 Å (Cd–Se, the film's atom first); contacts within 1.17 times their covalent radii and 0.7 Å of both atoms' shortest: Cd–Se 1.8 per nm² at 2.93–3.06 Å", "structure": {"cell_A": [[8.052, 0.0, 0.0], [0.0, 13.946, 0.0], [0.0, 0.0, 71.68]], "symbols": "Se In In Se Se In In Se Se In In Se Se In In Se Se In In Se Se In In Se Se In In Se Se In In Se Se In In Se Se In In Se Se In In Se Se In In Se Se In In Se Se In In Se Se In In Se Se In In Se Se In In Se Se In In Se Se In In Se Se In In Se Se In In Se Se In In Se Se In In Se Se In In Se Se In In Se Se In In Se Se In In Se Se In In Se Se In In Se Se In In Se Se In In Se Se In In Se Cd As As As As Cd Cd As As As As Cd Cd As As As As Cd Cd As As As As Cd Cd As As As As Cd Cd As As As As Cd Cd As As As As Cd Cd As As As As Cd Cd As As As As Cd Cd As As As As Cd Cd As As As As Cd Cd As As As As Cd Cd As As As As Cd Cd As As As As Cd Cd As As As As Cd Cd As As As As Cd Cd As As As As Cd Cd As As As As Cd", "substrate_atoms": 128, "positions_from_the_learned_potential_A": [[0.0, 0.01, 7.44], [0.0, 2.33, 8.71], [0.0, 2.32, 11.5], [0.0, 0.0, 12.76], [2.01, 1.16, 15.89], [0.0, 0.0, 17.15], [0.0, 0.0, 19.94], [2.01, 1.16, 21.21], [0.0, 0.0, 24.33], [0.0, 2.32, 25.6], [0.0, 2.32, 28.39], [0.0, 0.0, 29.66], [2.01, 1.16, 32.78], [8.05, 0.0, 34.02], [0.05, 0.05, 36.81], [2.02, 1.19, 38.17], [4.03, 0.01, 7.44], [4.03, 2.33, 8.71], [4.03, 2.32, 11.5], [4.03, -0.0, 12.76], [6.04, 1.16, 15.89], [4.03, -0.0, 17.15], [4.03, -0.0, 19.94], [6.04, 1.16, 21.21], [4.03, -0.0, 24.33], [4.03, 2.32, 25.6], [4.03, 2.32, 28.39], [4.03, -0.0, 29.66], [6.04, 1.16, 32.78], [4.03, 0.0, 34.05], [4.02, 13.91, 36.91], [6.13, 1.19, 38.23], [2.02, 3.49, 7.44], [2.02, 5.82, 8.71], [2.01, 5.81, 11.5], [2.01, 3.49, 12.76], [4.03, 4.65, 15.89], [2.01, 3.49, 17.15], [2.01, 3.49, 19.94], [4.03, 4.65, 21.21], [2.01, 3.49, 24.33], [2.01, 5.81, 25.6], [2.01, 5.81, 28.39], [2.01, 3.49, 29.66], [4.03, 4.65, 32.78], [2.01, 3.5, 34.05], [2.04, 3.52, 36.88], [4.03, 4.63, 38.24], [0.0, 6.98, 7.44], [0.0, 9.3, 8.71], [0.0, 9.3, 11.5], [0.0, 6.97, 12.76], [2.01, 8.14, 15.89], [0.0, 6.97, 17.15], [0.0, 6.97, 19.94], [2.01, 8.14, 21.21], [0.0, 6.97, 24.33], [0.0, 9.3, 25.6], [0.0, 9.3, 28.39], [0.0, 6.97, 29.66], [2.01, 8.14, 32.78], [8.05, 6.98, 34.0], [0.03, 7.07, 36.76], [2.1, 8.1, 38.05], [6.04, 3.49, 7.44], [6.04, 5.82, 8.71], [6.04, 5.81, 11.5], [6.04, 3.49, 12.76], [8.05, 4.65, 15.89], [6.04, 3.49, 17.15], [6.04, 3.49, 19.94], [8.05, 4.65, 21.21], [6.04, 3.49, 24.33], [6.04, 5.81, 25.6], [6.04, 5.81, 28.39], [6.04, 3.49, 29.66], [8.05, 4.65, 32.78], [6.04, 3.49, 34.04], [5.98, 3.52, 36.85], [7.99, 4.77, 38.09], [4.03, 6.98, 7.44], [4.03, 9.3, 8.71], [4.03, 9.3, 11.5], [4.03, 6.97, 12.76], [6.04, 8.14, 15.89], [4.03, 6.97, 17.15], [4.03, 6.97, 19.94], [6.04, 8.14, 21.21], [4.03, 6.97, 24.33], [4.03, 9.3, 25.6], [4.03, 9.3, 28.39], [4.03, 6.97, 29.66], [6.04, 8.14, 32.78], [4.03, 6.97, 34.03], [4.09, 6.88, 36.83], [6.06, 8.08, 38.19], [2.02, 10.47, 7.44], [2.02, 12.79, 8.71], [2.01, 12.78, 11.5], [2.01, 10.46, 12.76], [4.03, 11.62, 15.89], [2.01, 10.46, 17.15], [2.01, 10.46, 19.94], [4.03, 11.62, 21.21], [2.01, 10.46, 24.33], [2.01, 12.78, 25.6], [2.01, 12.78, 28.39], [2.01, 10.46, 29.66], [4.03, 11.62, 32.78], [2.02, 10.46, 34.02], [2.11, 10.42, 36.8], [4.0, 11.61, 38.24], [6.04, 10.47, 7.44], [6.04, 12.79, 8.71], [6.04, 12.78, 11.5], [6.04, 10.46, 12.76], [0.0, 11.62, 15.89], [6.04, 10.46, 17.15], [6.04, 10.46, 19.94], [0.0, 11.62, 21.21], [6.04, 10.46, 24.33], [6.04, 12.78, 25.6], [6.04, 12.78, 28.39], [6.04, 10.46, 29.66], [0.0, 11.62, 32.78], [6.03, 10.45, 34.02], [5.88, 10.39, 36.81], [7.99, 11.53, 37.93], [3.46, 0.67, 64.24], [5.22, 3.45, 64.17], [6.61, 4.84, 62.73], [3.55, 2.61, 62.55], [5.1, 1.31, 61.15], [7.07, 3.16, 60.72], [3.1, 4.35, 60.46], [0.99, 1.37, 60.14], [2.5, 2.5, 58.62], [7.54, 4.86, 58.62], [0.99, 3.68, 57.1], [3.0, 0.78, 56.6], [7.04, 1.94, 56.6], [5.02, 3.68, 56.15], [6.52, 4.82, 54.62], [3.51, 2.54, 54.61], [5.02, 1.36, 53.09], [7.03, 3.1, 52.6], [3.01, 4.26, 52.6], [0.99, 1.36, 52.15], [2.5, 2.5, 50.61], [7.54, 4.86, 50.61], [0.99, 3.68, 49.09], [3.0, 0.78, 48.59], [7.04, 1.94, 48.59], [5.02, 3.68, 48.14], [6.52, 4.82, 46.61], [3.51, 2.54, 46.61], [5.02, 1.36, 45.12], [7.05, 3.08, 44.6], [3.01, 4.26, 44.5], [1.0, 1.39, 44.12], [2.61, 2.44, 42.62], [7.61, 4.73, 42.49], [1.27, 3.7, 41.08], [7.63, 1.8, 40.51], [3.46, 9.96, 64.24], [5.22, 12.75, 64.17], [6.61, 0.19, 62.73], [3.55, 11.9, 62.55], [5.1, 10.61, 61.15], [7.07, 12.46, 60.72], [3.1, 13.64, 60.46], [0.99, 10.66, 60.14], [2.5, 11.8, 58.62], [7.54, 0.21, 58.62], [0.99, 12.98, 57.1], [3.0, 10.08, 56.6], [7.04, 11.23, 56.6], [5.02, 12.98, 56.15], [6.52, 0.18, 54.62], [3.51, 11.83, 54.61], [5.02, 10.65, 53.09], [7.03, 12.4, 52.6], [3.01, 13.56, 52.6], [0.99, 10.65, 52.15], [2.5, 11.8, 50.61], [7.54, 0.21, 50.61], [0.99, 12.98, 49.09], [3.0, 10.08, 48.59], [7.04, 11.23, 48.59], [5.02, 12.98, 48.14], [6.52, 0.18, 46.61], [3.51, 11.83, 46.61], [5.01, 10.64, 45.11], [7.06, 12.36, 44.62], [3.01, 13.57, 44.58], [1.0, 10.64, 44.14], [2.63, 11.75, 42.7], [7.63, 0.13, 42.59], [1.38, 13.16, 41.22], [0.0, 11.09, 40.61], [3.46, 5.31, 64.24], [5.22, 8.1, 64.17], [6.61, 9.49, 62.73], [3.55, 7.26, 62.55], [5.1, 5.96, 61.15], [7.07, 7.81, 60.72], [3.1, 8.99, 60.46], [0.99, 6.02, 60.14], [2.5, 7.15, 58.62], [7.54, 9.51, 58.62], [0.99, 8.33, 57.1], [3.0, 5.43, 56.6], [7.04, 6.59, 56.6], [5.02, 8.33, 56.15], [6.52, 9.47, 54.62], [3.51, 7.19, 54.61], [5.02, 6.01, 53.09], [7.03, 7.75, 52.6], [3.01, 8.91, 52.6], [0.99, 6.01, 52.15], [2.5, 7.15, 50.61], [7.54, 9.51, 50.61], [0.99, 8.33, 49.09], [3.0, 5.43, 48.59], [7.04, 6.59, 48.59], [5.02, 8.33, 48.14], [6.52, 9.47, 46.61], [3.51, 7.19, 46.61], [5.01, 6.0, 45.11], [7.08, 7.67, 44.65], [3.04, 8.86, 44.45], [1.03, 6.04, 43.95], [2.55, 7.2, 42.43], [7.43, 9.52, 42.67], [0.95, 8.46, 41.11], [7.46, 6.45, 40.46]], "relaxed_positions_A": [[0.0, 0.01, 7.44], [0.0, 2.33, 8.71], [0.0, 2.32, 11.5], [0.0, 0.0, 12.76], [2.01, 1.16, 15.89], [0.0, 0.0, 17.15], [0.0, 0.0, 19.94], [2.01, 1.16, 21.21], [0.0, 0.0, 24.33], [0.0, 2.32, 25.6], [0.0, 2.32, 28.39], [0.0, 0.0, 29.66], [2.01, 1.16, 32.78], [8.05, 0.01, 34.04], [0.02, 0.04, 36.84], [2.02, 1.18, 38.15], [4.03, 0.01, 7.44], [4.03, 2.33, 8.71], [4.03, 2.32, 11.5], [4.03, 0.0, 12.76], [6.04, 1.16, 15.89], [4.03, 0.0, 17.15], [4.03, 0.0, 19.94], [6.04, 1.16, 21.21], [4.03, 0.0, 24.33], [4.03, 2.32, 25.6], [4.03, 2.32, 28.39], [4.03, 0.0, 29.66], [6.04, 1.16, 32.78], [4.03, -0.0, 34.06], [4.02, 13.94, 36.88], [6.08, 1.2, 38.16], [2.02, 3.49, 7.44], [2.02, 5.82, 8.71], [2.01, 5.81, 11.5], [2.01, 3.49, 12.76], [4.03, 4.65, 15.89], [2.01, 3.49, 17.15], [2.01, 3.49, 19.94], [4.03, 4.65, 21.21], [2.01, 3.49, 24.33], [2.01, 5.81, 25.6], [2.01, 5.81, 28.39], [2.01, 3.49, 29.66], [4.03, 4.65, 32.78], [2.01, 3.49, 34.06], [2.02, 3.5, 36.87], [4.02, 4.65, 38.16], [0.0, 6.98, 7.44], [0.0, 9.3, 8.71], [0.0, 9.3, 11.5], [0.0, 6.97, 12.76], [2.01, 8.14, 15.89], [0.0, 6.97, 17.15], [0.0, 6.97, 19.94], [2.01, 8.14, 21.21], [0.0, 6.97, 24.33], [0.0, 9.3, 25.6], [0.0, 9.3, 28.39], [0.0, 6.97, 29.66], [2.01, 8.14, 32.78], [8.05, 6.98, 34.02], [0.01, 7.02, 36.78], [2.07, 8.1, 38.03], [6.04, 3.49, 7.44], [6.04, 5.82, 8.71], [6.04, 5.81, 11.5], [6.04, 3.49, 12.76], [8.05, 4.65, 15.89], [6.04, 3.49, 17.15], [6.04, 3.49, 19.94], [8.05, 4.65, 21.21], [6.04, 3.49, 24.33], [6.04, 5.81, 25.6], [6.04, 5.81, 28.39], [6.04, 3.49, 29.66], [8.05, 4.65, 32.78], [6.04, 3.49, 34.04], [6.0, 3.52, 36.83], [8.02, 4.72, 38.06], [4.03, 6.98, 7.44], [4.03, 9.3, 8.71], [4.03, 9.3, 11.5], [4.03, 6.97, 12.76], [6.04, 8.14, 15.89], [4.03, 6.97, 17.15], [4.03, 6.97, 19.94], [6.04, 8.14, 21.21], [4.03, 6.97, 24.33], [4.03, 9.3, 25.6], [4.03, 9.3, 28.39], [4.03, 6.97, 29.66], [6.04, 8.14, 32.78], [4.04, 6.97, 34.03], [4.07, 6.93, 36.81], [6.05, 8.12, 38.13], [2.02, 10.47, 7.44], [2.02, 12.79, 8.71], [2.01, 12.78, 11.5], [2.01, 10.46, 12.76], [4.03, 11.62, 15.89], [2.01, 10.46, 17.15], [2.01, 10.46, 19.94], [4.03, 11.62, 21.21], [2.01, 10.46, 24.33], [2.01, 12.78, 25.6], [2.01, 12.78, 28.39], [2.01, 10.46, 29.66], [4.03, 11.62, 32.78], [2.02, 10.46, 34.04], [2.06, 10.43, 36.81], [4.01, 11.62, 38.16], [6.04, 10.47, 7.44], [6.04, 12.79, 8.71], [6.04, 12.78, 11.5], [6.04, 10.46, 12.76], [0.0, 11.62, 15.89], [6.04, 10.46, 17.15], [6.04, 10.46, 19.94], [0.0, 11.62, 21.21], [6.04, 10.46, 24.33], [6.04, 12.78, 25.6], [6.04, 12.78, 28.39], [6.04, 10.46, 29.66], [0.0, 11.62, 32.78], [6.03, 10.45, 34.02], [5.93, 10.41, 36.79], [7.99, 11.57, 37.97], [3.43, 0.64, 64.23], [5.19, 3.42, 64.15], [6.58, 4.82, 62.71], [3.52, 2.58, 62.54], [5.08, 1.29, 61.14], [7.04, 3.13, 60.7], [3.07, 4.32, 60.44], [0.96, 1.34, 60.12], [2.47, 2.48, 58.6], [7.51, 4.84, 58.6], [0.96, 3.66, 57.08], [2.97, 0.75, 56.58], [7.01, 1.91, 56.58], [4.99, 3.66, 56.13], [6.49, 4.8, 54.6], [3.49, 2.51, 54.6], [4.99, 1.33, 53.08], [7.0, 3.08, 52.58], [2.98, 4.24, 52.58], [0.96, 1.33, 52.13], [2.47, 2.48, 50.59], [7.51, 4.84, 50.59], [0.96, 3.66, 49.07], [2.97, 0.75, 48.57], [7.01, 1.91, 48.57], [4.99, 3.66, 48.12], [6.49, 4.8, 46.59], [3.49, 2.51, 46.59], [5.0, 1.33, 45.07], [7.09, 3.01, 44.72], [3.04, 4.21, 44.45], [1.05, 1.39, 44.1], [2.64, 2.42, 42.53], [7.57, 4.66, 42.53], [1.28, 3.77, 41.05], [7.62, 1.86, 40.73], [3.43, 9.94, 64.23], [5.19, 12.72, 64.15], [6.58, 0.17, 62.71], [3.52, 11.88, 62.54], [5.08, 10.59, 61.14], [7.04, 12.43, 60.7], [3.07, 13.62, 60.44], [0.96, 10.64, 60.12], [2.47, 11.77, 58.6], [7.51, 0.19, 58.6], [0.96, 12.95, 57.08], [2.97, 10.05, 56.58], [7.01, 11.21, 56.58], [4.99, 12.95, 56.13], [6.49, 0.15, 54.6], [3.49, 11.81, 54.6], [4.99, 10.63, 53.08], [7.0, 12.38, 52.58], [2.98, 13.53, 52.58], [0.96, 10.63, 52.13], [2.47, 11.77, 50.59], [7.51, 0.19, 50.59], [0.96, 12.95, 49.07], [2.97, 10.05, 48.57], [7.01, 11.21, 48.57], [4.99, 12.95, 48.12], [6.49, 0.15, 46.59], [3.49, 11.81, 46.59], [4.99, 10.62, 45.07], [7.08, 12.3, 44.72], [3.04, 13.5, 44.49], [1.03, 10.67, 44.11], [2.65, 11.72, 42.56], [7.6, 0.09, 42.64], [1.32, 13.19, 41.14], [-0.34, 11.26, 40.87], [3.43, 5.29, 64.23], [5.19, 8.07, 64.15], [6.58, 9.47, 62.71], [3.52, 7.23, 62.54], [5.08, 5.94, 61.14], [7.04, 7.78, 60.7], [3.07, 8.97, 60.44], [0.96, 5.99, 60.12], [2.47, 7.12, 58.6], [7.51, 9.49, 58.6], [0.96, 8.31, 57.08], [2.97, 5.4, 56.58], [7.01, 6.56, 56.58], [4.99, 8.3, 56.13], [6.49, 9.45, 54.6], [3.49, 7.16, 54.6], [4.99, 5.98, 53.08], [7.0, 7.73, 52.58], [2.98, 8.89, 52.58], [0.96, 5.98, 52.13], [2.47, 7.12, 50.59], [7.51, 9.49, 50.59], [0.96, 8.31, 49.07], [2.97, 5.4, 48.57], [7.01, 6.56, 48.57], [4.99, 8.3, 48.12], [6.49, 9.45, 46.59], [3.49, 7.16, 46.59], [4.99, 5.98, 45.07], [7.11, 7.63, 44.74], [3.03, 8.82, 44.45], [1.02, 6.01, 43.97], [2.56, 7.14, 42.43], [7.46, 9.43, 42.69], [1.09, 8.57, 41.1], [7.55, 6.57, 40.79]], "largest_force_eV_per_A": 0.067}, "notes_on_the_results": {"warnings": ["CdAs₂'s bare levels, and so the dipole, are those of its partly filled plane, and may be far from a real surface's. So may the line-up, where the crystals hardly bond.", "In r²SCAN's narrower gaps the two crystals' bands overlap, so charge that passes between them may make the offsets too small.", "Alone, the slab of CdAs₂ has rearranged, moving an atom of Cd by 2.6 Å. Its bare levels are that slab's, and the work is measured against it."]}, "run_times": ["structure search with the learned potential PET-MAD and D3 (236 atoms): 468 s on 16 vCPUs (AMD EPYC).", "r²SCAN+rVV10 potentials and edges of a bulk crystal in our DFT code, 2 runs (6 to 8 atoms): 7 s each on 16 vCPUs (AMD EPYC).", "HSE06 band edges of a bulk crystal in our DFT code, 2 runs (6 to 8 atoms): 10 to 24 s each on 16 vCPUs (AMD EPYC).", "r²SCAN+rVV10 relaxation of a slab in our DFT code, 3 runs (108 to 236 atoms): 166 to 2,269 s each on 16 vCPUs (AMD EPYC, Intel Xeon).", "r²SCAN+rVV10 single point of a slab in our DFT code (236 atoms): 367 s on 60 vCPUs (Intel Xeon).", "r²SCAN+rVV10 single point of a slab in our DFT code, 2 runs (108 to 128 atoms): 173 to 333 s each on 16 vCPUs (Intel Xeon)."]}